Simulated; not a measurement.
{"material": "Fd-3m TiW(110) [bcc (110)] on I-42d CuAlS₂(110)", "family": "metals on semiconductors and insulators", "design": {"substrate": "CuAlS2", "film": "TiW", "fit": 1}, "method": "One abrupt interface between two stoichiometric slabs in vacuum, at 0 K, with the film strained to the substrate. Indices are on the axes of each space group's standard setting. Each crystal was relaxed beforehand in r²SCAN+rVV10 in VASP. The learned potential PET-MAD ranked its faces and endings, and with D3 chose the arrangement, and but for magnetic metals and some other magnets set the film's thinning and inner displacements and each slab's far face, which DFT holds as they are. r²SCAN+rVV10 in our DFT code (PAW, 480 eV, dipole correction) relaxed up to 6 Å on each side of the interface, and the same atoms of each slab alone, for up to three pairs of endings. The values are those of the pair with the highest work of separation less the cost of its two cuts, which is the potential's less what the bare slabs gain in DFT. Band edges are those of the unstrained bulk crystals in HSE06, plus any spin–orbit shift from r²SCAN in VASP, lined up by the atoms' potentials in each slab's middle, and followed to the interface along any field there.", "check_against_measurements": {"summary": "The barriers were compared with published measurements on 249 pairs, whatever face was measured and with a pair's two barriers related by its measured gap, and were 0.45 eV off for electrons and 0.53 for holes (root mean square), with the largest misses on wide gaps. Their differences between two substrates under one metal beat predicting none, though for electrons only narrowly without the gaps of over 5 eV, but those between two metals on one substrate didn't: they were 0.44 eV off against 0.38, though 70% of those measured at 0.2 eV or more had the right sign. The works were compared with those of 62 pairs, mostly from liquid drops on ceramics or glass and then raised by 28% (the median by which the solid metals' calculated surface energies exceed their liquids' measured surface tensions), and were 0.76 J/m² too high on average, most of all on nitrides, SiC and diamond, and their differences were worse than predicting none (1.04 against 0.54 J/m²). The dipole is unchecked. Where two metals' barriers were calculated to differ by 0.65 eV or more, the measured difference was typically a third of that, so a ranking of metals is the calculation's, and may not hold in real contacts. The 25 electron barriers that were calculated at 0.6 eV or less, with 1.5 eV or more for holes, were 0.5 eV too low on average. About a fifth of the library was added after this comparison: most of its magnets, ordered alloys and semimetals, every crystal of over 24 atoms, and those with Pr, Nd or a noble gas. Eleven electron barriers with those metals, seven of them Cr's, were then 0.77 eV off, or 0.43 without Cr on BN, which was 2.2 eV too low. Three more were stopped unfinished.", "properties": {"electron barrier": {"bar": "missed, with an error in a change of substrate of 0.63 eV, against a bar of 0.40 and 1.31 for predicting no change", "least_change_taken_as_resolved": "0.65 eV"}, "hole barrier": {"bar": "missed, with an error in a change of substrate of 0.80 eV, against a bar of 0.40 and 1.71 for predicting no change", "least_change_taken_as_resolved": "0.8 eV"}}, "failed": {"a barrier's change between two metals on one substrate": "an error of 0.44 eV, against a bar of 0.40 and 0.38 for predicting no change", "work of separation": "an error in a change of 1.04 J/m², against a bar of 0.45 and 0.54 for predicting no change"}}, "known_limit": "Against measurements of liquid metals on crystals with a gap, this method's works of separation did worse than predicting no change. They are those of ideal, clean faces, and can be many times the measured ones, above all on diamond, SiC and nitrides. Our DFT code often warns that a k-mesh, which is shifted off Γ, lacks the crystal's symmetry. For 107 bulk crystals with that warning, the HSE06 gaps were within 0.1 eV of VASP's. Its effect on the slabs is untested.", "warnings": ["TiW is a small ordered cell, which stands for a crystal whose mixed atoms are usually disordered.", "Nothing tests how far the two crystals would react in time, or whether this interface could be grown. Other faces, endings or oxygen contents can give very different values."], "caution": "Some of these results are doubtful; see the notes after them.", "substrate": {"formula": "CuAlS2", "space_group": "I-42d", "lattice_lengths_A": [5.277, 5.277, 10.446], "face": "(110)", "cells_in_the_ending": 1, "outer_planes_before_relaxing": "CuAlS₂, CuAlS₂ at 1.9 Å", "on_the_relaxed_bare_face": "each element's outermost atom lies at a depth of 0.0 Å for S, 0.9 Å for Cu and 0.9 Å for Al", "hse06_gap_eV": 3.14, "r2scan_rvv10_gap_without_spin_orbit_coupling_eV": 2.24, "spin_orbit_coupling_included": true, "bare_ionisation_energy_eV": 6.41, "bare_electron_affinity_eV": 3.27}, "film": {"formula": "TiW", "space_group": "Fd-3m", "lattice_lengths_A": [6.341, 6.341, 6.341], "face": "(110)", "cells_in_the_ending": 1, "outer_planes_before_relaxing": "Ti₂W₂, Ti₂W₂ at 2.2 Å", "on_the_relaxed_bare_face": "each element's outermost atom lies at a depth of 0.0 Å for Ti and 0.3 Å for W", "note": "The lattice lengths are the unstrained crystal's, and the bare levels the strained film's.", "bare_work_function_eV": 4.76}, "fit": "3 cells of TiW(110) on 2 of CuAlS₂(110), with [1-1-2] along [1-10], in 78.0 Å² and 152 atoms; the film is strained by −3.9% and −4.9% in the plane and +4.8% along its normal", "values": {"electron_barrier_eV": 1.19, "hole_barrier_eV": 1.94, "work_of_separation_J_per_m2": 2.2, "shortest_distance_across_A": 2.43, "interface_dipole_eV": 0.3}, "standard_errors": {}, "definitions": {"electron_barrier_eV": "The substrate's conduction edge less the Fermi level.", "hole_barrier_eV": "The Fermi level less the substrate's valence edge.", "work_of_separation_J_per_m2": "The energy to part the interface into two relaxed slabs, with the film still strained.", "shortest_distance_across_A": "The shortest distance between an atom of the substrate and one of the film.", "interface_dipole_eV": "How far joining raises the film's levels against the substrate's, from where a common vacuum level puts them."}, "search": ["the learned potential PET-MAD, with D3's dispersion, relaxed 32 placings, and has a work of separation of 2.47 J/m² for this one", "CuAlS₂ ends, before relaxing and in one cell of its face, in CuAlS₂, CuAlS₂ at 1.9 Å", "TiW ends, before relaxing and in one cell of its face, in Ti₂W₂, Ti₂W₂ at 2.2 Å", "TiW's indices are on its ordered cell's axes, and its (110) is the (110) face of its parent bcc"], "other_endings": [], "bonding": "shortest distance across 2.43 Å (Ti–S, the film's atom first); contacts within 1.17 times their covalent radii and 0.7 Å of both atoms' shortest: Ti–S 7.7 per nm² at 2.43–3.09 Å, W–S 7.7 per nm² at 2.47–2.70 Å, Ti–Cu 7.7 per nm² at 2.56–3.05 Å, W–Al 6.4 per nm² at 2.57–2.93 Å, W–Cu 2.6 per nm² at 2.58–2.67 Å, Ti–Al 2.6 per nm² at 2.75–2.86 Å", "structure": {"cell_A": [[4.338, 6.073, 0.0], [-8.5, 6.073, 0.0], [0.0, 0.0, 44.8]], "symbols": "S Cu Al S S Cu Al S S Cu Al S S Cu Al S S Cu Al S S Cu Al S S Cu Al S S Cu Al S S Cu Al S S Cu Al S S Cu Al S S Cu Al S S Cu Al S S Cu Al S S Cu Al S S Cu Al S S Cu Al S S Cu Al S S Cu Al S S Cu Al S Ti Ti W W Ti Ti W W Ti Ti W W Ti Ti W W Ti Ti W W Ti Ti W W Ti Ti W W Ti Ti W W Ti Ti W W Ti Ti W W Ti Ti W W Ti Ti W W Ti Ti W W Ti Ti W W Ti Ti W W Ti Ti W W Ti Ti W W Ti Ti W W", "substrate_atoms": 80, "positions_from_the_learned_potential_A": [[-1.0, 5.33, 6.93], [-5.64, 6.25, 7.84], [-3.41, 9.49, 7.85], [-5.28, 8.42, 7.3], [0.04, 2.18, 9.11], [-1.89, 5.83, 8.95], [2.13, 3.02, 9.13], [2.25, 5.28, 9.2], [-5.29, 8.34, 11.0], [-3.12, 9.09, 10.96], [-5.27, 6.08, 11.0], [-0.98, 5.32, 11.02], [2.21, 5.33, 12.84], [2.17, 3.04, 12.87], [-2.08, 6.07, 12.87], [0.01, 2.26, 12.89], [-1.03, 5.29, 14.71], [-5.29, 6.07, 14.73], [-3.12, 9.11, 14.73], [-5.25, 8.37, 14.76], [0.04, 2.3, 16.58], [-2.08, 6.07, 16.6], [2.17, 3.04, 16.6], [2.18, 5.29, 16.62], [-5.28, 8.33, 18.44], [-3.12, 9.11, 18.47], [-5.29, 6.07, 18.47], [-1.0, 5.33, 18.49], [2.22, 5.32, 20.32], [-6.3, 9.1, 20.32], [-2.11, 6.05, 20.31], [0.02, 2.34, 20.39], [-1.11, 5.31, 22.21], [-5.18, 5.98, 22.5], [-3.21, 9.13, 22.01], [-5.28, 8.3, 22.21], [-0.1, 2.22, 24.2], [-3.67, 11.22, 24.1], [-5.46, 9.32, 24.22], [1.59, 5.15, 24.21], [-7.42, 5.33, 6.93], [0.78, 6.25, 7.84], [-1.33, 3.42, 7.85], [-3.2, 2.35, 7.3], [-2.04, 8.26, 9.11], [-3.97, 11.91, 8.95], [0.05, 9.09, 9.13], [-4.16, 5.28, 9.2], [1.13, 8.34, 11.0], [-1.04, 3.02, 10.96], [1.15, 6.08, 11.0], [-7.4, 5.32, 11.02], [-4.21, 5.33, 12.84], [0.09, 9.11, 12.87], [4.34, 6.07, 12.87], [-2.07, 8.33, 12.89], [-3.11, 11.37, 14.71], [1.13, 6.07, 14.73], [-1.04, 3.04, 14.73], [-3.17, 2.3, 14.76], [-2.04, 8.37, 16.58], [4.34, 6.07, 16.6], [0.09, 9.11, 16.6], [-4.24, 5.29, 16.62], [1.14, 8.33, 18.44], [-1.04, 3.04, 18.47], [1.13, 6.07, 18.47], [-7.42, 5.33, 18.49], [-4.25, 5.38, 20.38], [-4.28, 3.12, 20.24], [-0.03, 0.09, 20.27], [-2.03, 8.31, 20.31], [-7.38, 5.32, 22.01], [1.05, 6.06, 22.16], [-1.04, 3.01, 22.28], [-3.15, 2.26, 22.03], [-2.17, 8.94, 24.02], [-1.28, 6.65, 24.05], [0.52, 8.59, 24.13], [-3.9, 5.09, 24.25], [-1.36, 3.66, 37.87], [0.76, 2.12, 37.87], [-3.43, 11.23, 37.67], [2.95, 6.69, 37.67], [-7.74, 6.69, 35.47], [2.94, 5.16, 35.47], [-1.37, 2.14, 35.51], [0.78, 3.64, 35.51], [-1.36, 3.63, 33.17], [0.77, 2.14, 33.17], [-3.42, 11.23, 33.17], [2.95, 6.69, 33.17], [-7.75, 6.67, 30.83], [2.94, 5.18, 30.82], [-1.37, 2.12, 30.83], [0.78, 3.66, 30.82], [-1.35, 3.66, 28.49], [0.75, 2.14, 28.49], [-3.43, 11.24, 28.45], [2.95, 6.7, 28.49], [-7.77, 6.79, 26.06], [3.01, 5.21, 26.16], [-1.45, 2.18, 26.24], [0.81, 3.64, 26.07], [-5.58, 9.73, 37.87], [-3.46, 8.19, 37.87], [-3.49, 5.16, 37.67], [-5.61, 6.69, 37.67], [-3.46, 6.69, 35.47], [-5.62, 5.16, 35.47], [-5.59, 8.21, 35.51], [-3.44, 9.71, 35.51], [-5.58, 9.71, 33.17], [-3.45, 8.21, 33.17], [-3.48, 5.16, 33.17], [-5.61, 6.69, 33.17], [-3.46, 6.67, 30.83], [-5.63, 5.17, 30.82], [-5.6, 8.2, 30.85], [-3.44, 9.72, 30.83], [-5.58, 9.74, 28.52], [-3.45, 8.19, 28.5], [-3.48, 5.17, 28.51], [-5.62, 6.64, 28.55], [-3.5, 6.68, 26.05], [-5.66, 5.22, 26.02], [-5.58, 8.16, 26.47], [-3.44, 9.71, 26.14], [-1.3, 9.73, 37.87], [0.82, 8.19, 37.87], [0.79, 5.16, 37.67], [-1.33, 6.69, 37.67], [0.81, 6.69, 35.47], [-1.34, 5.16, 35.47], [-1.31, 8.21, 35.51], [-3.5, 3.64, 35.51], [-1.3, 9.71, 33.17], [0.83, 8.21, 33.17], [0.8, 5.16, 33.17], [-1.33, 6.69, 33.17], [0.82, 6.66, 30.83], [-1.34, 5.18, 30.82], [-1.31, 8.19, 30.82], [-3.5, 3.65, 30.84], [-1.3, 9.72, 28.48], [0.81, 8.17, 28.52], [0.81, 5.17, 28.45], [-1.32, 6.67, 28.47], [0.84, 6.64, 26.06], [-1.34, 5.16, 26.15], [-1.29, 8.13, 26.2], [-3.52, 3.69, 26.33]], "relaxed_positions_A": [[-1.0, 5.33, 6.93], [-5.64, 6.25, 7.84], [-3.41, 9.49, 7.85], [-5.28, 8.42, 7.3], [0.04, 2.18, 9.11], [-1.89, 5.83, 8.95], [2.13, 3.02, 9.13], [2.25, 5.28, 9.2], [-5.29, 8.34, 11.0], [-3.12, 9.09, 10.96], [-5.27, 6.08, 11.0], [-0.98, 5.32, 11.02], [2.21, 5.33, 12.84], [2.17, 3.04, 12.87], [-2.08, 6.07, 12.87], [0.01, 2.26, 12.89], [-1.03, 5.29, 14.71], [-5.29, 6.07, 14.73], [-3.12, 9.11, 14.73], [-5.25, 8.37, 14.76], [0.04, 2.3, 16.58], [-2.08, 6.07, 16.6], [2.17, 3.04, 16.6], [2.18, 5.29, 16.62], [-5.28, 8.33, 18.44], [-3.12, 9.11, 18.47], [-5.29, 6.07, 18.47], [-1.0, 5.33, 18.49], [2.23, 5.32, 20.3], [-6.32, 9.1, 20.34], [-2.1, 6.04, 20.33], [-0.0, 2.33, 20.4], [-1.08, 5.29, 22.21], [-5.13, 5.99, 22.49], [-3.21, 9.14, 22.01], [-5.27, 8.31, 22.21], [-0.11, 2.12, 24.18], [-3.69, 11.3, 24.13], [-5.46, 9.36, 24.23], [1.57, 5.17, 24.22], [-7.42, 5.33, 6.93], [0.78, 6.25, 7.84], [-1.33, 3.42, 7.85], [-3.2, 2.35, 7.3], [-2.04, 8.26, 9.11], [-3.97, 11.91, 8.95], [0.05, 9.09, 9.13], [-4.16, 5.28, 9.2], [1.13, 8.34, 11.0], [-1.04, 3.02, 10.96], [1.15, 6.08, 11.0], [-7.4, 5.32, 11.02], [-4.21, 5.33, 12.84], [0.09, 9.11, 12.87], [4.34, 6.07, 12.87], [-2.07, 8.33, 12.89], [-3.11, 11.37, 14.71], [1.13, 6.07, 14.73], [-1.04, 3.04, 14.73], [-3.17, 2.3, 14.76], [-2.04, 8.37, 16.58], [4.34, 6.07, 16.6], [0.09, 9.11, 16.6], [-4.24, 5.29, 16.62], [1.14, 8.33, 18.44], [-1.04, 3.04, 18.47], [1.13, 6.07, 18.47], [-7.42, 5.33, 18.49], [-4.24, 5.36, 20.35], [-4.27, 3.1, 20.27], [-0.01, 0.09, 20.29], [-2.04, 8.29, 20.3], [-7.33, 5.32, 22.0], [1.09, 6.03, 22.14], [-1.06, 2.99, 22.32], [-3.17, 2.24, 22.08], [-2.09, 8.91, 23.95], [-1.46, 6.62, 24.07], [0.35, 8.66, 24.13], [-3.84, 5.15, 24.29], [-1.36, 3.65, 37.92], [0.76, 2.11, 37.92], [-3.43, 11.23, 37.72], [2.94, 6.68, 37.71], [-7.75, 6.68, 35.51], [2.94, 5.16, 35.51], [-1.37, 2.13, 35.56], [0.78, 3.63, 35.56], [-1.36, 3.63, 33.21], [0.77, 2.13, 33.21], [-3.42, 11.22, 33.21], [2.95, 6.68, 33.21], [-7.75, 6.67, 30.88], [2.93, 5.18, 30.88], [-1.37, 2.13, 30.85], [0.78, 3.64, 30.87], [-1.36, 3.64, 28.52], [0.76, 2.16, 28.52], [-3.43, 11.24, 28.48], [2.94, 6.69, 28.52], [-7.74, 6.8, 26.14], [3.0, 5.22, 26.19], [-1.46, 2.19, 26.25], [0.8, 3.64, 26.08], [-5.58, 9.73, 37.92], [-3.46, 8.19, 37.92], [-3.49, 5.15, 37.72], [-5.61, 6.68, 37.71], [-3.47, 6.68, 35.51], [-5.62, 5.16, 35.51], [-5.59, 8.2, 35.56], [-3.44, 9.71, 35.56], [-5.58, 9.7, 33.21], [-3.45, 8.21, 33.21], [-3.48, 5.15, 33.21], [-5.61, 6.68, 33.21], [-3.46, 6.66, 30.88], [-5.64, 5.17, 30.88], [-5.59, 8.21, 30.89], [-3.45, 9.72, 30.87], [-5.56, 9.76, 28.58], [-3.46, 8.19, 28.51], [-3.47, 5.18, 28.58], [-5.63, 6.64, 28.61], [-3.51, 6.71, 26.12], [-5.68, 5.22, 26.06], [-5.57, 8.22, 26.55], [-3.45, 9.71, 26.14], [-1.3, 9.73, 37.92], [0.82, 8.19, 37.92], [0.79, 5.15, 37.72], [-1.34, 6.68, 37.71], [0.81, 6.68, 35.51], [-1.34, 5.16, 35.51], [-1.31, 8.2, 35.56], [-3.5, 3.63, 35.56], [-1.3, 9.7, 33.21], [0.83, 8.21, 33.21], [0.8, 5.15, 33.21], [-1.33, 6.68, 33.21], [0.82, 6.65, 30.88], [-1.33, 5.17, 30.86], [-1.32, 8.19, 30.86], [-3.51, 3.63, 30.89], [-1.31, 9.73, 28.52], [0.8, 8.17, 28.58], [0.81, 5.16, 28.49], [-1.32, 6.66, 28.52], [0.81, 6.64, 26.11], [-1.38, 5.13, 26.15], [-1.31, 8.15, 26.25], [-3.52, 3.67, 26.4]], "largest_force_eV_per_A": 0.058}, "notes_on_the_results": {"warnings": ["The crystals have begun to react or mix, and the values include that. These atoms have lost at least half of their shortest bonds to their own crystal, and are bonded to the other: 1 S of CuAlS₂ (from Al to W)."]}, "run_times": ["structure search with the learned potential PET-MAD and D3 (152 atoms): 439 s on 16 vCPUs (AMD EPYC).", "r²SCAN+rVV10 potentials and edges of a bulk crystal in our DFT code (8 atoms): 6 s on 16 vCPUs (AMD EPYC).", "HSE06 band edges of a bulk crystal in our DFT code (8 atoms): 15 s on 16 vCPUs (AMD EPYC).", "r²SCAN+rVV10 relaxation of a slab in our DFT code, 3 runs (72 to 152 atoms): 77 to 456 s each on 16 vCPUs (Intel Xeon).", "r²SCAN+rVV10 single point of a slab in our DFT code, 3 runs (72 to 152 atoms): 68 to 747 s each on 16 vCPUs (Intel Xeon)."]}